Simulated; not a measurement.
{"material": "Fm-3m BaSe(100) on I4/mcm RbN₃(112)", "family": "junctions of semiconductors and insulators", "design": {"substrate": "RbN3", "film": "BaSe", "fit": 1}, "method": "One abrupt interface between two stoichiometric slabs in vacuum, at 0 K, with the film strained to the substrate. Indices are on the axes of each space group's standard setting. Each crystal was relaxed beforehand in r²SCAN+rVV10 in VASP. The learned potential PET-MAD ranked its faces and endings, and with D3 chose the arrangement, and but for magnetic metals and some other magnets set the film's thinning and inner displacements and each slab's far face, which DFT holds as they are. r²SCAN+rVV10 in our DFT code (PAW, 480 eV, dipole correction) relaxed up to 6 Å on each side of the interface, and the same atoms of each slab alone, for up to three pairs of endings. The values are those of the pair with the highest work of separation less the cost of its two cuts, which is the potential's less what the bare slabs gain in DFT. Band edges are those of the unstrained bulk crystals in HSE06, plus any spin–orbit shift from r²SCAN in VASP, lined up by the atoms' potentials in each slab's middle, and followed to the interface along any field there.", "check_against_measurements": {"summary": "The valence offsets were compared with published measurements on 103 pairs, whatever face was measured, and the conduction offsets on 40, many of them derived from measured gaps. They were 0.91 and 0.93 eV off (root mean square). Half of the valence offsets were within 0.38 eV, but 19 missed by over 1 eV, and the worst by 3.9 eV. Sorted afterwards, those with a face that is said to be made neutral by a partly filled plane, or with a warning of a field, did no better than predicting no change, and those with a gap of over 6 eV were about 1.2 eV off. The work and the dipole are unchecked. About a fifth of the library was added after this comparison: most of its magnets, ordered alloys and semimetals, every crystal of over 24 atoms, and those with Pr, Nd or a noble gas.", "properties": {"valence offset": {"bar": "missed, with a mean error in a change of 0.92 eV, against a bar of 0.35 and 1.76 for predicting no change", "least_change_taken_as_resolved": "0.95 eV"}, "conduction offset": {"bar": "missed, with a mean error in a change of 0.70 eV, against a bar of 0.35 and 1.42 for predicting no change", "least_change_taken_as_resolved": "0.95 eV"}}}, "known_limit": "Our DFT code often warns that a k-mesh, which is shifted off Γ, lacks the crystal's symmetry. For 107 bulk crystals with that warning, the HSE06 gaps were within 0.1 eV of VASP's. Its effect on the slabs is untested.", "warnings": ["Nothing tests how far the two crystals would react in time, or whether this interface could be grown. Other faces, endings or oxygen contents can give very different values."], "caution": "Some of these results are doubtful; see the notes after them.", "substrate": {"formula": "RbN3", "space_group": "I4/mcm", "lattice_lengths_A": [6.255, 6.255, 7.357], "face": "(112)", "cells_in_the_ending": 1, "outer_planes_before_relaxing": "N, Rb₂N₄ at 0.8 Å, N at 1.5 Å, N at 2.8 Å", "on_the_relaxed_bare_face": "each element's outermost atom lies at a depth of 0.0 Å for N and 0.5 Å for Rb", "hse06_gap_eV": 5.56, "r2scan_rvv10_gap_without_spin_orbit_coupling_eV": 4.67, "spin_orbit_coupling_included": true, "bare_ionisation_energy_eV": 5.43, "bare_electron_affinity_eV": -0.13}, "film": {"formula": "BaSe", "space_group": "Fm-3m", "lattice_lengths_A": [6.609, 6.609, 6.609], "face": "(100)", "cells_in_the_ending": 1, "outer_planes_before_relaxing": "BaSe, BaSe at 3.3 Å", "on_the_relaxed_bare_face": "each element's outermost atom lies at a depth of 0.0 Å for Se and 0.0 Å for Ba", "note": "The lattice lengths are the unstrained crystal's, and the bare levels the strained film's.", "hse06_gap_eV": 2.67, "r2scan_rvv10_gap_without_spin_orbit_coupling_eV": 2.31, "spin_orbit_coupling_included": true, "bare_ionisation_energy_eV": 4.76, "bare_electron_affinity_eV": 2.09}, "fit": "7 cells of BaSe(100) on 3 of RbN₃(112), with [01-3] along [1-31], in 152.7 Å² and 252 atoms; the film is strained by +3.5% and −3.5% in the plane and +0.2% along its normal", "values": {"valence_offset_eV": 1.49, "conduction_offset_eV": -1.4, "work_of_separation_J_per_m2": 0.39, "shortest_distance_across_A": 2.78, "interface_dipole_eV": 0.83, "alignment": "straddling (type I), with the lower conduction edge in BaSe and the higher valence edge in BaSe"}, "standard_errors": {}, "definitions": {"valence_offset_eV": "The film's valence edge less the substrate's.", "conduction_offset_eV": "The film's conduction edge less the substrate's.", "work_of_separation_J_per_m2": "The energy to part the interface into two relaxed slabs, with the film still strained.", "shortest_distance_across_A": "The shortest distance between an atom of the substrate and one of the film.", "interface_dipole_eV": "How far joining raises the film's levels against the substrate's, from where a common vacuum level puts them."}, "search": ["the learned potential PET-MAD, with D3's dispersion, relaxed 32 placings, and has a work of separation of 0.45 J/m² for this one", "RbN₃ ends, before relaxing and in one cell of its face, in N, Rb₂N₄ at 0.8 Å, N at 1.5 Å, N at 2.8 Å", "BaSe ends, before relaxing and in one cell of its face, in BaSe, BaSe at 3.3 Å"], "other_endings": [], "bonding": "shortest distance across 2.78 Å (Ba–N, the film's atom first); contacts within 1.17 times their covalent radii and 0.7 Å of both atoms' shortest: Ba–N 3.9 per nm² at 2.78–3.01 Å, Se–Rb 2.0 per nm² at 3.42–3.92 Å, Ba–Rb 0.7 per nm² at 3.81 Å", "structure": {"cell_A": [[5.753, 8.846, 0.0], [-11.506, 8.846, 0.0], [0.0, 0.0, 51.2]], "symbols": "N Rb Rb N N N N N N Rb Rb N N N N N N Rb Rb N N N N N N Rb Rb N N N N N N Rb Rb N N N N N N Rb Rb N N N N N N Rb Rb N N N N N N Rb Rb N N N N N N Rb Rb N N N N N N Rb Rb N N N N N N Rb Rb N N N N N N Rb Rb N N N N N N Rb Rb N N N N N N Rb Rb N N N N N N Rb Rb N N N N N N Rb Rb N N N N N N Rb Rb N N N N N N Rb Rb N N N N N N Rb Rb N N N N N N Rb Rb N N N N N N Rb Rb N N N N N Ba Se Ba Se Ba Se Ba Se Ba Se Ba Se Ba Se Ba Se Ba Se Ba Se Ba Se Ba Se Ba Se Ba Se Ba Se Ba Se Ba Se Ba Se Ba Se Ba Se Ba Se Ba Se Ba Se Ba Se Ba Se Ba Se Ba Se Ba Se Ba Se Ba Se Ba Se Ba Se Ba Se Ba Se Ba Se Ba Se Ba Se Ba Se Ba Se Ba Se Ba Se Ba Se", "substrate_atoms": 168, "positions_from_the_learned_potential_A": [[-5.63, 15.49, 6.85], [-3.81, 8.81, 7.28], [-3.81, 13.31, 7.27], [-6.65, 6.64, 7.42], [-0.91, 11.06, 7.37], [-0.91, 9.88, 7.37], [-0.91, 12.24, 7.35], [-7.67, 6.64, 8.01], [-3.48, 11.06, 9.28], [-1.46, 13.28, 10.15], [-1.46, 8.84, 10.15], [-4.35, 11.06, 10.09], [-4.33, 15.48, 10.12], [-4.33, 14.3, 10.13], [-10.09, 7.81, 10.12], [-5.2, 11.06, 10.89], [-6.8, 6.63, 12.25], [-4.83, 8.85, 13.0], [-4.83, 13.27, 13.0], [-7.71, 6.63, 13.0], [-1.96, 11.06, 13.0], [-1.96, 9.87, 13.0], [-1.96, 12.24, 13.0], [-8.62, 6.63, 13.76], [-4.45, 11.06, 15.07], [-2.48, 13.27, 15.83], [-2.48, 8.85, 15.83], [-5.36, 11.06, 15.83], [-5.36, 15.48, 15.83], [-5.36, 14.3, 15.83], [-5.36, 16.66, 15.83], [-0.51, 11.06, 16.59], [-7.85, 6.63, 17.9], [-0.13, 8.85, 18.66], [-0.13, 13.27, 18.66], [-3.0, 15.48, 18.66], [-3.0, 11.06, 18.66], [-3.0, 9.87, 18.66], [-3.0, 12.24, 18.66], [-3.91, 15.48, 19.42], [-5.54, 11.07, 20.7], [-3.43, 13.19, 21.49], [-3.53, 8.92, 21.54], [-0.56, 11.09, 21.57], [-6.36, 6.67, 21.59], [-6.33, 5.5, 21.6], [-6.38, 7.85, 21.59], [-1.44, 11.08, 22.36], [-2.97, 15.54, 23.6], [-0.92, 8.9, 24.45], [-0.9, 13.41, 24.48], [-3.85, 15.28, 24.33], [-3.64, 10.96, 24.62], [-4.56, 10.75, 23.93], [-2.69, 11.19, 25.29], [-4.75, 15.0, 25.05], [0.12, 6.64, 6.85], [-9.56, 8.81, 7.28], [1.95, 4.46, 7.27], [-6.65, 15.49, 7.42], [-6.66, 11.06, 7.37], [-6.66, 9.88, 7.37], [-6.66, 12.24, 7.35], [3.83, 6.64, 8.01], [-9.24, 11.06, 9.28], [-7.21, 13.28, 10.15], [-7.21, 8.84, 10.15], [1.41, 2.22, 10.09], [1.42, 6.63, 10.12], [1.42, 5.46, 10.13], [1.42, 7.81, 10.12], [0.55, 2.22, 10.89], [-6.8, 15.48, 12.25], [-10.59, 8.85, 13.0], [0.92, 4.42, 13.0], [3.8, 6.63, 13.0], [-7.71, 11.06, 13.0], [-7.71, 9.87, 13.0], [-7.71, 12.24, 13.0], [2.89, 6.63, 13.76], [1.31, 2.21, 15.07], [-8.23, 13.27, 15.83], [-8.23, 8.85, 15.83], [0.4, 2.21, 15.83], [0.4, 6.63, 15.83], [0.4, 5.45, 15.83], [0.4, 7.82, 15.83], [-6.27, 11.06, 16.59], [3.66, 6.63, 17.9], [-5.88, 8.85, 18.66], [-5.88, 13.27, 18.66], [2.75, 6.63, 18.66], [-8.76, 11.06, 18.66], [-8.76, 9.87, 18.66], [-8.76, 12.24, 18.66], [1.84, 6.63, 19.42], [0.22, 2.22, 20.76], [2.25, 4.41, 21.45], [-9.3, 8.82, 21.4], [-6.46, 11.07, 21.42], [-6.36, 15.37, 21.54], [-6.3, 14.2, 21.6], [-6.43, 16.55, 21.48], [-7.39, 11.08, 22.14], [2.61, 6.4, 23.72], [-7.15, 9.17, 24.31], [-6.71, 13.02, 24.39], [1.69, 6.5, 24.44], [-9.73, 10.9, 24.54], [-10.22, 10.0, 23.98], [-9.22, 11.81, 25.09], [0.75, 6.58, 25.14], [-5.63, 6.64, 6.85], [1.95, 8.81, 7.28], [-3.81, 4.46, 7.27], [-0.89, 6.64, 7.42], [-0.91, 2.22, 7.37], [-0.91, 1.04, 7.37], [-0.91, 3.39, 7.35], [-1.92, 6.64, 8.01], [2.27, 11.06, 9.28], [-1.46, 4.43, 10.15], [4.29, 8.84, 10.15], [1.41, 11.06, 10.09], [-4.33, 6.63, 10.12], [-4.33, 5.46, 10.13], [-4.33, 7.81, 10.12], [0.55, 11.06, 10.89], [-1.05, 6.63, 12.25], [0.92, 8.85, 13.0], [-4.83, 4.42, 13.0], [-1.96, 6.63, 13.0], [-1.96, 2.21, 13.0], [3.8, 9.87, 13.0], [-1.96, 3.39, 13.0], [-2.87, 6.63, 13.76], [1.31, 11.06, 15.07], [-2.48, 4.42, 15.83], [3.27, 8.85, 15.83], [0.4, 11.06, 15.83], [-5.36, 6.63, 15.83], [-5.36, 5.45, 15.83], [-5.36, 7.82, 15.83], [-0.51, 2.21, 16.59], [-2.09, 6.63, 17.9], [5.62, 8.85, 18.66], [-0.13, 4.42, 18.66], [-3.0, 6.63, 18.66], [2.75, 11.06, 18.66], [2.75, 9.87, 18.66], [-3.0, 3.39, 18.66], [-3.91, 6.63, 19.42], [0.31, 11.09, 20.78], [-3.47, 4.47, 21.59], [2.26, 8.86, 21.49], [-0.66, 2.2, 21.54], [-0.61, 6.63, 21.66], [-0.6, 5.46, 21.69], [-0.63, 7.81, 21.62], [-1.53, 2.19, 22.34], [-3.27, 6.9, 23.93], [4.67, 8.41, 24.3], [-0.9, 4.23, 24.47], [-4.25, 7.03, 24.58], [1.96, 11.11, 24.65], [1.96, 9.99, 24.32], [-3.79, 3.41, 24.96], [-5.24, 7.14, 25.2], [-0.46, 3.7, 44.33], [4.47, 9.39, 44.35], [4.47, 9.39, 41.1], [-0.46, 3.7, 41.1], [-0.46, 3.7, 37.78], [4.47, 9.39, 37.78], [4.47, 9.39, 34.47], [-0.46, 3.7, 34.47], [-0.48, 3.72, 31.15], [4.47, 9.38, 31.22], [4.44, 9.4, 28.08], [-0.55, 3.68, 27.9], [-2.93, 7.49, 44.33], [-3.75, 4.33, 44.35], [-3.75, 4.33, 41.1], [-2.93, 7.49, 41.1], [-2.93, 7.49, 37.78], [-3.75, 4.33, 37.78], [-3.75, 4.33, 34.47], [-2.93, 7.49, 34.47], [-2.9, 7.48, 31.14], [-3.76, 4.33, 31.17], [-3.78, 4.31, 27.76], [-2.8, 7.5, 27.91], [1.18, 10.02, 44.33], [0.36, 6.86, 44.35], [0.36, 6.86, 41.1], [1.18, 10.02, 41.1], [1.18, 10.02, 37.78], [0.36, 6.86, 37.78], [0.36, 6.86, 34.47], [1.18, 10.02, 34.47], [1.14, 10.03, 31.16], [0.4, 6.85, 31.21], [0.42, 6.85, 27.9], [1.13, 10.0, 27.95], [-5.39, 11.28, 44.33], [-6.21, 8.12, 44.35], [-6.21, 8.12, 41.1], [-5.39, 11.28, 41.1], [-5.39, 11.28, 37.78], [-6.22, 8.12, 37.78], [-6.22, 8.12, 34.47], [-5.39, 11.28, 34.47], [-5.42, 11.29, 31.1], [-6.18, 8.12, 31.17], [-6.07, 8.05, 27.84], [-5.52, 11.28, 27.81], [-1.28, 13.81, 44.33], [-2.1, 10.65, 44.35], [-2.1, 10.65, 41.1], [-1.28, 13.81, 41.1], [-1.28, 13.81, 37.78], [-2.11, 10.65, 37.78], [-2.11, 10.65, 34.47], [-1.28, 13.81, 34.47], [-1.28, 13.81, 31.15], [-2.14, 10.66, 31.22], [-2.16, 10.68, 27.94], [-1.28, 13.81, 27.93], [3.65, 6.22, 44.33], [-8.68, 11.91, 44.35], [-8.68, 11.91, 41.1], [3.65, 6.23, 41.1], [3.65, 6.23, 37.78], [-8.68, 11.91, 37.78], [-8.68, 11.91, 34.47], [3.65, 6.23, 34.47], [3.66, 6.21, 31.13], [-8.71, 11.92, 31.19], [-8.76, 11.93, 27.86], [3.71, 6.27, 27.81], [-9.5, 8.75, 44.33], [-4.57, 14.44, 44.35], [-4.57, 14.44, 41.1], [-9.5, 8.76, 41.1], [-9.5, 8.75, 37.78], [-4.57, 14.44, 37.78], [-4.57, 14.44, 34.47], [-9.5, 8.75, 34.47], [-9.46, 8.74, 31.1], [-4.57, 14.45, 31.17], [-4.54, 14.47, 27.81], [-9.48, 8.78, 27.83]], "relaxed_positions_A": [[-5.63, 15.49, 6.85], [-3.81, 8.81, 7.28], [-3.81, 13.31, 7.27], [-6.65, 6.64, 7.42], [-0.91, 11.06, 7.37], [-0.91, 9.88, 7.37], [-0.91, 12.24, 7.35], [-7.67, 6.64, 8.01], [-3.48, 11.06, 9.28], [-1.46, 13.28, 10.15], [-1.46, 8.84, 10.15], [-4.35, 11.06, 10.09], [-4.33, 15.48, 10.12], [-4.33, 14.3, 10.13], [-10.09, 7.81, 10.12], [-5.2, 11.06, 10.89], [-6.8, 6.63, 12.25], [-4.83, 8.85, 13.0], [-4.83, 13.27, 13.0], [-7.71, 6.63, 13.0], [-1.96, 11.06, 13.0], [-1.96, 9.87, 13.0], [-1.96, 12.24, 13.0], [-8.62, 6.63, 13.76], [-4.45, 11.06, 15.07], [-2.48, 13.27, 15.83], [-2.48, 8.85, 15.83], [-5.36, 11.06, 15.83], [-5.36, 15.48, 15.83], [-5.36, 14.3, 15.83], [-5.36, 16.66, 15.83], [-0.51, 11.06, 16.59], [-7.85, 6.63, 17.9], [-0.13, 8.85, 18.66], [-0.13, 13.27, 18.66], [-3.0, 15.48, 18.66], [-3.0, 11.06, 18.66], [-3.0, 9.87, 18.66], [-3.0, 12.24, 18.66], [-3.91, 15.48, 19.42], [-5.56, 11.07, 20.63], [-3.47, 13.17, 21.53], [-3.54, 8.95, 21.55], [-0.56, 11.08, 21.51], [-6.37, 6.68, 21.55], [-6.37, 5.51, 21.54], [-6.38, 7.86, 21.56], [-1.44, 11.08, 22.29], [-2.96, 15.55, 23.52], [-0.94, 8.85, 24.44], [-0.89, 13.41, 24.45], [-3.85, 15.3, 24.24], [-3.64, 11.04, 24.48], [-4.56, 10.96, 23.76], [-2.7, 11.12, 25.19], [-4.75, 15.04, 24.96], [0.12, 6.64, 6.85], [-9.56, 8.81, 7.28], [1.95, 4.46, 7.27], [-6.65, 15.49, 7.42], [-6.66, 11.06, 7.37], [-6.66, 9.88, 7.37], [-6.66, 12.24, 7.35], [3.83, 6.64, 8.01], [-9.24, 11.06, 9.28], [-7.21, 13.28, 10.15], [-7.21, 8.84, 10.15], [1.41, 2.22, 10.09], [1.42, 6.63, 10.12], [1.42, 5.46, 10.13], [1.42, 7.81, 10.12], [0.55, 2.22, 10.89], [-6.8, 15.48, 12.25], [-10.59, 8.85, 13.0], [0.92, 4.42, 13.0], [3.8, 6.63, 13.0], [-7.71, 11.06, 13.0], [-7.71, 9.87, 13.0], [-7.71, 12.24, 13.0], [2.89, 6.63, 13.76], [1.31, 2.21, 15.07], [-8.23, 13.27, 15.83], [-8.23, 8.85, 15.83], [0.4, 2.21, 15.83], [0.4, 6.63, 15.83], [0.4, 5.45, 15.83], [0.4, 7.82, 15.83], [-6.27, 11.06, 16.59], [3.66, 6.63, 17.9], [-5.88, 8.85, 18.66], [-5.88, 13.27, 18.66], [2.75, 6.63, 18.66], [-8.76, 11.06, 18.66], [-8.76, 9.87, 18.66], [-8.76, 12.24, 18.66], [1.84, 6.63, 19.42], [0.22, 2.21, 20.7], [2.24, 4.38, 21.47], [-9.3, 8.81, 21.41], [-6.48, 11.07, 21.36], [-6.37, 15.39, 21.52], [-6.33, 14.21, 21.57], [-6.42, 16.56, 21.48], [-7.41, 11.07, 22.09], [2.6, 6.45, 23.56], [-7.16, 9.22, 24.33], [-6.71, 13.06, 24.41], [1.68, 6.5, 24.29], [-9.79, 10.96, 24.44], [-10.31, 10.06, 23.9], [-9.25, 11.87, 24.97], [0.76, 6.54, 25.01], [-5.63, 6.64, 6.85], [1.95, 8.81, 7.28], [-3.81, 4.46, 7.27], [-0.89, 6.64, 7.42], [-0.91, 2.22, 7.37], [-0.91, 1.04, 7.37], [-0.91, 3.39, 7.35], [-1.92, 6.64, 8.01], [2.27, 11.06, 9.28], [-1.46, 4.43, 10.15], [4.29, 8.84, 10.15], [1.41, 11.06, 10.09], [-4.33, 6.63, 10.12], [-4.33, 5.46, 10.13], [-4.33, 7.81, 10.12], [0.55, 11.06, 10.89], [-1.05, 6.63, 12.25], [0.92, 8.85, 13.0], [-4.83, 4.42, 13.0], [-1.96, 6.63, 13.0], [-1.96, 2.21, 13.0], [3.8, 9.87, 13.0], [-1.96, 3.39, 13.0], [-2.87, 6.63, 13.76], [1.31, 11.06, 15.07], [-2.48, 4.42, 15.83], [3.27, 8.85, 15.83], [0.4, 11.06, 15.83], [-5.36, 6.63, 15.83], [-5.36, 5.45, 15.83], [-5.36, 7.82, 15.83], [-0.51, 2.21, 16.59], [-2.09, 6.63, 17.9], [5.62, 8.85, 18.66], [-0.13, 4.42, 18.66], [-3.0, 6.63, 18.66], [2.75, 11.06, 18.66], [2.75, 9.87, 18.66], [-3.0, 3.39, 18.66], [-3.91, 6.63, 19.42], [0.32, 11.08, 20.73], [-3.49, 4.48, 21.63], [2.26, 8.84, 21.48], [-0.67, 2.2, 21.46], [-0.63, 6.63, 21.61], [-0.61, 5.45, 21.65], [-0.65, 7.81, 21.56], [-1.56, 2.2, 22.23], [-3.33, 6.88, 23.77], [4.64, 8.39, 24.36], [-0.87, 4.16, 24.44], [-4.28, 7.03, 24.44], [1.91, 11.15, 24.5], [1.88, 10.03, 24.18], [-3.81, 3.44, 24.82], [-5.24, 7.17, 25.11], [-0.46, 3.7, 44.25], [4.47, 9.38, 44.28], [4.47, 9.38, 41.03], [-0.46, 3.7, 41.02], [-0.46, 3.7, 37.71], [4.47, 9.38, 37.71], [4.47, 9.38, 34.4], [-0.46, 3.7, 34.4], [-0.48, 3.72, 31.11], [4.47, 9.38, 31.14], [4.44, 9.4, 28.03], [-0.54, 3.66, 27.81], [-2.92, 7.49, 44.25], [-3.75, 4.33, 44.28], [-3.74, 4.33, 41.03], [-2.93, 7.49, 41.02], [-2.93, 7.49, 37.71], [-3.75, 4.33, 37.71], [-3.75, 4.33, 34.4], [-2.93, 7.49, 34.4], [-2.9, 7.47, 31.08], [-3.75, 4.32, 31.06], [-3.78, 4.32, 27.71], [-2.79, 7.49, 27.8], [1.18, 10.01, 44.25], [0.36, 6.86, 44.28], [0.36, 6.86, 41.03], [1.18, 10.02, 41.02], [1.18, 10.02, 37.71], [0.36, 6.86, 37.71], [0.36, 6.86, 34.4], [1.18, 10.02, 34.4], [1.14, 10.03, 31.09], [0.4, 6.85, 31.11], [0.43, 6.84, 27.83], [1.14, 10.0, 27.83], [-5.39, 11.28, 44.25], [-6.21, 8.12, 44.28], [-6.21, 8.12, 41.03], [-5.39, 11.28, 41.02], [-5.39, 11.28, 37.71], [-6.21, 8.12, 37.71], [-6.21, 8.12, 34.4], [-5.39, 11.28, 34.4], [-5.42, 11.29, 31.05], [-6.18, 8.12, 31.08], [-6.08, 8.05, 27.8], [-5.52, 11.28, 27.69], [-1.28, 13.8, 44.25], [-2.1, 10.65, 44.28], [-2.1, 10.65, 41.03], [-1.28, 13.81, 41.02], [-1.28, 13.81, 37.71], [-2.11, 10.65, 37.71], [-2.11, 10.65, 34.4], [-1.28, 13.81, 34.4], [-1.28, 13.81, 31.1], [-2.15, 10.66, 31.13], [-2.17, 10.67, 27.89], [-1.29, 13.81, 27.84], [3.65, 6.22, 44.25], [-8.68, 11.91, 44.28], [-8.68, 11.91, 41.03], [3.65, 6.23, 41.02], [3.65, 6.22, 37.71], [-8.68, 11.91, 37.71], [-8.68, 11.91, 34.4], [3.65, 6.22, 34.4], [3.66, 6.21, 31.08], [-8.71, 11.92, 31.1], [-8.76, 11.93, 27.81], [3.71, 6.26, 27.7], [-9.5, 8.75, 44.25], [-4.57, 14.44, 44.28], [-4.57, 14.44, 41.03], [-9.5, 8.75, 41.02], [-9.5, 8.75, 37.71], [-4.57, 14.44, 37.71], [-4.57, 14.44, 34.4], [-9.5, 8.75, 34.4], [-9.46, 8.74, 31.06], [-4.57, 14.44, 31.08], [-4.54, 14.47, 27.77], [-9.47, 8.78, 27.73]], "largest_force_eV_per_A": 0.048}, "notes_on_the_results": {"warnings": ["The joined cell has rearranged, moving an atom of N in RbN₃ by 2.0 Å, and another search could end elsewhere."]}, "run_times": ["structure search with the learned potential PET-MAD and D3 (252 atoms): 639 s on 16 vCPUs (Intel Xeon).", "r²SCAN+rVV10 potentials and edges of a bulk crystal in our DFT code, 2 runs (2 to 8 atoms): 7 s each on 16 vCPUs (AMD EPYC, Intel Xeon).", "HSE06 band edges of a bulk crystal in our DFT code, 2 runs (2 to 8 atoms): 6 to 7 s each on 16 vCPUs (AMD EPYC).", "r²SCAN+rVV10 relaxation of a slab in our DFT code, 3 runs (84 to 252 atoms): 70 to 1,329 s each on 16 vCPUs (Intel Xeon).", "r²SCAN+rVV10 single point of a slab in our DFT code, 3 runs (84 to 252 atoms): 81 to 365 s each on 16 vCPUs (Intel Xeon)."]}